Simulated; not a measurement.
{"reaction": "Ru(Me-amd)2(CO)2 + SiH3N(CH3)2 → Ru(N(CH3)2)(Me-amd)(CO)2 + SiH3N(C(CH3)(NCH3))(CH3)", "what": "Exchange of ligands in the gas: Me-amd on Ru changes places with N(CH3)2 on the Si of SiH3N(CH3)2.", "abbreviations": {"Me-amd": "N,N'-dimethylacetamidinate, C4H9N2"}, "about": "One reaction of two uncharged molecules in the gas. The first is a precursor for atomic layer or chemical vapour deposition, a fragment of one or the product of its earlier exchanges, and the other a co-reactant, etchant, by-product or radical that it may meet. Such reactions run where doses overlap, and are only analogues of those on a surface. The reaction was listed by rule, so the same pair may react faster in another way, and its molecules may never have been made. Each is taken as a monomer, though some, such as BH3 and many of Al's, dimerise. Formulas show which atoms are joined, and no multiple bonds.", "method": {"program": "PySCF 2.15.1, in Gaussian basis sets with density fitting. Elements beyond Kr have scalar-relativistic core potentials, and lighter ones no relativity.", "search": "The learned potential OrbMol-v2 searched each molecule's shapes, conformers and spins. It sought the path from random guesses with the bonds half made, and by drawing the free molecules together, and followed each saddle down on both sides. Isomers of one complex are taken to interconvert freely.", "structures": "The lowest few forms of each molecule and the lowest path's saddles were relaxed in ωB97X-D3(BJ), in def2-TZVP with def2-SVP on C and H. So were that path's intermediates, and the reactants' complex and the deepest one where the potential binds them by over 34 kJ/mol, in one whole spin. That functional also gave the harmonic vibrations (by finite differences), the dipoles, the Mayer bond orders and the Hirshfeld charges, whose free atoms are spherical, spin-restricted Hartree–Fock ones. A structure that is marked as repeated is ωB97X-V's instead, as are its vibrations.", "energies": "Single points on those structures in def2-TZVPD, with no counterpoise correction. ωB97M-V is the main method, and each molecule has the spin that is lowest in it. Open shells are unrestricted, and so is a singlet saddle, pair's complex or molecule with a partly filled d shell, where ωB97X-D3(BJ) finds that lower. Those states were tested for stability only in that functional, from which the others start. The d⁰ molecules of Cr, Ru and Os were tested too, unless a doubt says otherwise, but are taken as open shells only where all four functionals prefer that by 8 kJ/mol or more, since exact exchange favours it. Other singlet molecules are restricted and untested. r²SCAN has no exact exchange, and usually puts barriers too low. Spin–orbit coupling is left out, but for the levels of free O, OH and halogen atoms, which are from separate first-order PBE0 runs in our DFT code.", "thermal_terms": "Ideal gases at 1 bar, of rigid rotors with unscaled harmonic vibrations, each in one conformer. The entropy of modes under about 100 cm⁻¹ is damped by Grimme's formula. All the methods share these terms."}, "known_errors": ["Against measurements on small molecules, ωB97M-V missed three of our five marks. Its reaction enthalpies are off by 7 kJ/mol on average (8%) in 27 cases with no transition metal, which passed, and by 20 (24%) in 14 with one, which missed. Its 16 rates of abstraction are off threefold on average, which passed. Its 12 other rates are off twentyfold, and their changes between like cases by 106%, which missed. The worst are its only two of transition metals: Ti(NMe2)4 with NH3 is ten million times too slow, for no known reason, and Fe(CO)4 with H2, which changes spin, 20,000 times too fast. Its 20 activation energies are off by 7 kJ/mol (42%), which missed. In that order CCSD(T), which lacks that Ti case, is off by 6%, 16%, elevenfold, eightfold and 21%. Four more cases have no calculated rate. Nearly all the rates are of silanes and germanes, and none is of Mo, W, Ru, Rh or Ir, nor of an exchange between centres, a silylation, an addition to an oxo or a transfer of O.", "In 47 random cases with a rate, most of them small, a separate search from other random starts gave one over ten times higher in 1 (2%), by 300,000 times, and over ten times lower in 2.", "DFT refines only the potential's lowest saddle for a stage, unless that fails. "], "molecules": {"Ru(Me-amd)2(CO)2": {"spin": "singlet", "reacting_bonds": ["Ru–N 2.09 Å, order 0.52; summed over that group's 2 donor atoms, 1.02"], "charges_e": ["Ru +0.42"], "dipole_D": 4.55, "symmetry_number": 2}, "SiH3N(CH3)2": {"spin": "singlet", "reacting_bonds": ["Si–N 1.72 Å, order 1.11"], "charges_e": ["Si +0.34"], "dipole_D": 1.06, "symmetry_number": 1}, "Ru(N(CH3)2)(Me-amd)(CO)2": {"repeated": "So it was repeated in ωB97X-V, which gave any structure and vibrations here. ", "spin": "singlet", "reacting_bonds": ["Ru–N 1.94 Å, order 0.82"], "charges_e": ["Ru +0.42"], "dipole_D": 3.07, "symmetry_number": 1}, "SiH3N(C(CH3)(NCH3))(CH3)": {"spin": "singlet", "reacting_bonds": ["Si–N 1.76 Å, order 0.94; summed over that group's 2 donor atoms, 1.14"], "charges_e": ["Si +0.32"], "dipole_D": 3.19, "symmetry_number": 1}}, "reaction_enthalpy_at_298_K_kJ_mol": {"ωB97M-V": 115.6, "PW6B95-D3(BJ)": 106.3, "PBE0-D3(BJ)": 106.1, "r²SCAN-D4": 95.3, "range": "20.3 kJ/mol, 19% of their mean size", "signs": "agree"}, "of_which_zero_point_kJ_mol": 2.2, "reaction_entropy_at_298_K_J_mol_K": 1.2, "ωB97M-V_reaction_free_energy_at_1_bar_kJ_mol": {"100 °C": 114.4, "200 °C": 113.1, "300 °C": 111.6, "400 °C": 109.9}, "paths": [{"whole_spin": "singlet", "tries": 296, "path": "The lowest found, which DFT didn't confirm whole, so it has no rate. A lower one may exist.", "stages": [{"saddle_between": "the reactants' complex and an intermediate with both the old and the new bonds, by descents on the potential, whose saddle is like this one", "imaginary_mode_cm-1": "97i", "enthalpy_over_the_free_reactants_at_298_K_kJ_mol": {"ωB97M-V": 51.4, "PW6B95-D3(BJ)": 52.4, "PBE0-D3(BJ)": 58.7, "r²SCAN-D4": 51.2, "range": "7.5 kJ/mol, 14% of their mean size", "signs": "agree"}, "of_which_zero_point_kJ_mol": 10.3, "entropy_at_298_K_J_mol_K": -229.5, "parting": ["Ru–N 2.06 Å, order 0.52; summed over that group's 2 donor atoms, 0.73", "Si–N 1.76 Å, order 0.92"], "forming": ["Ru–N 3.00 Å, order 0.06", "Si–N 2.76 Å, order 0.09"], "charge_on_the_first_reactants_atoms_e": 0.07, "structure_Å": "Ru 0.00 0.00 0.00; C -2.17 1.65 2.96; H -2.09 2.70 2.66; H -3.21 1.33 2.77; H -2.02 1.63 4.06; N -1.19 0.86 2.24; C -1.14 -0.43 2.49; C -1.91 -1.07 3.64; H -1.60 -0.62 4.59; H -1.77 -2.15 3.69; H -2.98 -0.86 3.52; N -0.40 -1.15 1.66; C -0.12 -2.56 1.82; H -0.92 -3.21 1.42; H 0.81 -2.81 1.28; H 0.05 -2.84 2.88; C -3.32 0.39 -0.13; H -3.70 1.31 0.33; H -4.02 0.09 -0.94; H -3.35 -0.40 0.63; N -1.97 0.51 -0.61; C -1.55 1.38 -1.51; C -2.41 2.32 -2.31; H -3.48 2.15 -2.11; H -2.17 3.36 -2.05; H -2.22 2.19 -3.38; N -0.23 1.35 -1.60; C 0.54 2.08 -2.57; H 0.19 1.92 -3.60; H 0.54 3.17 -2.39; H 1.59 1.75 -2.53; C 1.85 -0.15 0.27; O 2.98 -0.26 0.40; C 0.04 -1.39 -1.14; O 0.04 -2.28 -1.87; C 0.03 3.43 0.81; H 0.07 3.66 -0.26; H -0.93 2.94 1.01; H 0.07 4.39 1.37; N 1.12 2.53 1.17; C 2.38 2.97 0.58; H 2.65 4.01 0.89; H 3.21 2.32 0.89; H 2.32 2.95 -0.52; Si 1.24 2.02 2.84; H 0.21 2.62 3.71; H 2.54 2.60 3.32; H 1.41 0.56 3.03"}, {"no_saddle_in_DFT": "The potential has one between an intermediate with both the old and the new bonds and the products' complex. Its run crashed, or ran out of time or memory."}], "lowest_complexes_found": [{"what": "an intermediate with both the old and the new bonds", "enthalpy_over_the_free_reactants_at_298_K_kJ_mol": {"ωB97M-V": -22.3, "PW6B95-D3(BJ)": -17.1, "PBE0-D3(BJ)": -13.7, "r²SCAN-D4": -10.9, "range": "11.4 kJ/mol, 71% of their mean size", "signs": "agree"}, "entropy_at_298_K_J_mol_K": -275.9, "parting": ["Ru–N 2.07 Å, order 0.46; summed over that group's 2 donor atoms, 0.48", "Si–N 1.94 Å, order 0.66"], "forming": ["Ru–N 2.13 Å, order 0.46", "Si–N 2.01 Å, order 0.60"], "other_bonds_between_the_two": ["N–Si 2.19 Å, order 0.30"], "charge_on_the_first_reactants_atoms_e": 0.31}, {"what": "the reactants' complex", "enthalpy_over_the_free_reactants_at_298_K_kJ_mol": {"ωB97M-V": -23.6, "PW6B95-D3(BJ)": -20.7, "PBE0-D3(BJ)": -23.8, "r²SCAN-D4": -22.4, "range": "3.1 kJ/mol, 14% of their mean size", "signs": "agree"}, "entropy_at_298_K_J_mol_K": -231.0, "parting": ["Ru–N 2.13 Å, order 0.42", "Si–N 1.78 Å, order 0.99"], "forming": ["Ru–N 3.71 Å, order 0.00", "Si–N 1.97 Å, order 0.61"], "other_bonds_between_the_two": ["Ru–Si 2.91 Å, order 0.30", "Ru–H 1.66 Å, order 0.51"], "charge_on_the_first_reactants_atoms_e": 0.15}]}], "run_times": ["search over shapes, conformers and spins, with the learned potential OrbMol-v2, 2 runs (29 to 35 atoms): 227 to 506 s each on 16 vCPUs (AMD EPYC).", "ωB97X-D3(BJ) relaxations and vibrations, and single points in four functionals, in PySCF (35 atoms): 7,007 s on 32 vCPUs (AMD EPYC).", "search over shapes, conformers and spins, with the learned potential OrbMol-v2, 2 runs (13 to 19 atoms): 20 to 140 s each on 4 vCPUs (AMD EPYC).", "ωB97X-D3(BJ) relaxations and vibrations, and single points in four functionals, in PySCF (13 atoms): 245 s on 4 vCPUs (AMD EPYC).", "ωB97X-D3(BJ) relaxations and vibrations, and single points in four functionals, in PySCF (29 atoms): 11,475 s on 16 vCPUs (Intel Xeon).", "ωB97X-D3(BJ) relaxations and vibrations, and single points in four functionals, in PySCF (19 atoms): 588 s on 8 vCPUs (AMD EPYC).", "search for a reaction's path, with the learned potential OrbMol-v2, 2 runs (48 atoms): 2,920 to 4,293 s each on 16 vCPUs (AMD EPYC, Intel Xeon).", "ωB97X-D3(BJ) saddle search and vibrations, and single points in four functionals, in PySCF (48 atoms): 16,601 s on 32 vCPUs (AMD EPYC).", "a saddle search in PySCF, with no result as it passed its time limit: 60,004 s on 32 vCPUs (Intel Xeon).", "a saddle search in PySCF, with no result as it passed its time limit: 60,004 s on 60 vCPUs (Intel Xeon).", "ωB97X-D3(BJ) relaxation of a complex, its vibrations, and single points in four functionals, in PySCF, 2 runs (48 atoms): 17,758 to 31,928 s each on 32 vCPUs (AMD EPYC, Intel Xeon).", "search for a reaction's path, with the learned potential OrbMol-v2 (48 atoms): 1,761 s on 32 vCPUs (Intel Xeon).", "ωB97X-V relaxations and vibrations, and single points in four functionals, in PySCF (29 atoms): 6,849 s on 32 vCPUs (AMD EPYC)."]}